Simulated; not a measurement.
{"property": "binding of a point defect to a dislocation", "host": "Rh", "host_structure": "fcc", "dislocation": "1/2⟨110⟩ edge dislocation", "burgers_vector": "1/2⟨110⟩, 2.67 Å long", "line": "⟨112⟩", "glide_plane": "{111}", "defect": "Cu in place of Rh", "series": ["Substitutes for Rh, and its vacancy, at the 1/2⟨110⟩ edge dislocation in Rh, by defect", "Cu in place of Rh at the dislocations of Rh, by dislocation", "Substitutional Cu at the 1/2⟨110⟩ edge dislocation in fcc elements, by host"], "definition": "The defect's energy in the perfect crystal less that at its best place found at the core, each over the same cell without it, so that a positive value means attraction. The defect is defined by the atoms added and removed, and may take any shape.", "cell": "A periodic cell of 744 atoms, 9.3 Å long along the line, has two straight dislocations of opposite sign. Each lies 24 Å from the nearest other, and the cell was strained to cancel its mean normal stresses across the line, which leaves shear stresses of up to 1.4 GPa. Like dislocations repeat every 42 Å on a glide plane, which makes a split or spread core narrower than a lone one. One dislocation takes the defect.", "method": "Plane-wave PAW DFT in our DFT code, at 0 K, with no vibrations or spin–orbit coupling. Every run has a cutoff of 330 eV (the middle of its fade, and below the program's default for many elements), with our DFT code's larger frozen core for Rh, and Gaussian smearing of 0.25 eV. PBEsol relaxed the structures, at its own lattice. The values in r²SCAN and RPBE are single points on those, scaled to each one's own volume. Each supercell's energy follows our DFT code's search for lower electronic states, magnetic ones included. The reference is a perfect supercell of 288 atoms with the same length along the line. Forces are under 0.02 eV/Å, with the atoms over 11 Å across the line from the defect held, on a 1×1×2 k-mesh that is shifted by a quarter step. Half-shifted meshes of 2×2×7 and 3×3×7 in the two cells, run from the same moments with no new search, change PBEsol's binding by +0.01 eV, which is added to each method's value. They also decide between places within 0.08 eV.", "search": "At the core the learned potential PET-MAD made 47 relaxations, from unlike sites and from random leaps. DFT relaxed 6 structures: the lowest of those and some sites picked for their strain or bonding. The perfect crystal was searched likewise, with 1 in DFT.", "known_errors": "This kind of calculation narrowly missed its check against measurements. r²SCAN gave 9 of 13 bindings within a factor of 1.5 (median error 18%), while H in Al, N in Fe, O in Ta and Ag in Al were 36 to 70% too weak. Differences between like cases had 13 of 16 signs right, but a median error of 53%, where 50% was allowed. That covers only the hosts Al, Fe, Ni, Cu, Ag, Ta and W. In a test with embedded-atom potentials, this cell bound a vacancy 16% more strongly in Al and 26% more strongly in Cu than a cell over twice as wide. In 5 DFT repeats, a line at least half as long again changed the binding by 0.015 eV (3%) on average. In 11 random cases, a search twice as wide and from another seed changed none by over 0.03 eV (3%). On nine bindings in Al, Cu, Mo and W, eight of them in smaller cells, r²SCAN in VASP differed by 0.012 eV (2%) on average, and by at most 0.035 eV (9%). On 27 in Al, Nb and Ta it differed by 0.029 eV (4%) on average, and most for Fe, whose moments differed too: by 0.12 eV (14%) in Ta, and by 0.23 eV in Nb, where our DFT code found no binding. In 58 tests of r²SCAN, PBEsol and RPBE on small cells, these settings gave forces within 0.5% of those at 600 eV with the default cores.", "binding_energy_eV": {"PBEsol": 0.38, "r²SCAN": 0.34, "RPBE": 0.29}, "agreement": "All find attraction. They span 0.09 eV, or 27% of their mean size.", "by_place": {"about": "PBEsol's binding at each unlike place that it relaxed, on the relaxations' mesh, plus the finer meshes' change of the best place's binding. So the other rows can be 0.1 eV off.", "columns": ["x from the core's middle (Å)", "y", "the clean site's volume (% over the crystal's)", "nearest atoms", "binding (eV)"], "rows": [[-3.6, -0.9, -2.2, "11 Rh at 2.50–2.72 Å", 0.38], [-2.4, -0.9, -2.0, "12 Rh at 2.50–3.12 Å", 0.37], [-4.9, -0.9, -2.3, "11 Rh at 2.50–2.71 Å", 0.34], [-4.2, 1.3, 7.6, "13 Rh at 2.57–3.14 Å", 0.16], [-3.7, -3.1, -3.2, "12 Rh at 2.56–2.72 Å", 0.16], [18.4, -0.3, 0.0, "12 Rh at 2.66–2.69 Å", 0.0, "between the dislocations"]]}, "structures_in_PBEsol": {"about": "Of the main states. Atoms are given in Å from the guest, with z along the line, and at the core y normal to {111}. The crystal's nearest neighbours are 2.67 Å apart. A Löwdin charge depends on its basis, and suits only a comparison of the two places.", "clean_core": {"atoms_unlike_the_crystal's_by_common_neighbour_analysis_in_4.63_ang_of_line": {"hcp": 10, "other": 8}}, "at_the_core": {"ang_from_the_core's_middle": 3.8, "side": "the extra half-plane's (compressed)", "clean_site's_Voronoi_volume_percent_over_the_crystal's": -2.2, "nearest_atoms": "11 Rh at 2.50–2.72 Å", "ang_off_its_site": 0.01, "host_atoms_that_moved_over_0.3_bonds": 0, "Lowdin_charge_e": 0.55, "moment_added_to_the_cell_muB": 0.0, "atoms": ["Cu 0.00 0.00 0.00", "Rh 2.50 0.03 -0.07", "Rh -2.50 0.10 0.12", "Rh -0.53 2.23 1.14", "Rh -1.25 0.02 -2.24", "Rh 1.23 0.02 2.25", "Rh 1.23 -2.19 -0.73", "Rh -1.34 -2.16 -0.68", "Rh 0.96 2.23 -1.09", "Rh 1.26 0.00 -2.37", "Rh -0.06 -2.19 1.61", "Rh -1.28 0.00 2.40", "Rh -1.97 2.30 -1.24", "Rh 2.40 2.23 1.26", "Rh 2.51 -2.20 1.58", "Rh -0.05 -2.19 -3.02", "Rh -2.63 -2.09 1.65"]}, "in_the_perfect_crystal": {"nearest_atoms": "12 Rh at 2.67 Å", "ang_off_its_site": 0.0, "host_atoms_that_moved_over_0.3_bonds": 0, "Lowdin_charge_e": 0.55, "moment_added_to_the_cell_muB": 0.0, "atoms": ["Cu 0.00 0.00 0.00", "Rh 1.33 0.00 2.31", "Rh -1.33 0.00 -2.31", "Rh 1.33 -2.18 -0.77", "Rh -1.33 2.18 0.77", "Rh 0.00 -2.18 1.54", "Rh 0.00 2.18 -1.54", "Rh 1.33 0.00 -2.31", "Rh -1.33 0.00 2.31", "Rh 2.67 0.00 0.00", "Rh -2.67 0.00 0.00", "Rh -1.34 -2.18 -0.77", "Rh 1.34 2.18 0.77", "Rh -2.67 -2.18 1.54", "Rh 2.67 2.18 -1.54", "Rh 2.67 -2.18 1.54", "Rh -2.67 2.18 -1.54", "Rh 0.00 -2.18 -3.08", "Rh 0.00 2.18 3.08"]}}, "run_times": ["PBEsol relaxation of the host alone in the dipole's cell, with a search for lower electronic states, in our DFT code (744 atoms): 226 s on one H200.", "a search of a defect's sites and shapes, with the learned potential PET-MAD, 2 runs (288 to 744 atoms): 143 to 345 s each on 16 vCPUs (AMD EPYC).", "PBEsol relaxation of the defect in the dipole's cell, with a search for lower electronic states, in our DFT code, 5 runs (744 atoms): 200 to 214 s each on one H200.", "PBEsol relaxation of the defect in the dipole's cell, with a search for lower electronic states, in our DFT code (744 atoms): 226 s on one H100.", "PBEsol single point of the host alone in the dipole's cell, on a finer mesh, in our DFT code (744 atoms): 194 s on one H200.", "PBEsol single point of the defect in the dipole's cell, on a finer mesh, in our DFT code, which lacked memory, which ended unfinished: 3 s on 32 vCPUs (Intel Xeon).", "PBEsol single point of the defect in the dipole's cell, on a finer mesh, in our DFT code, 4 runs (744 atoms): 108 to 188 s each on one H200.", "PBEsol single point of the host alone in the dipole's cell, on a finer mesh, in our DFT code (744 atoms): 136 s on one H100.", "PBEsol single point of the defect in the dipole's cell, on a finer mesh, in our DFT code (744 atoms): 143 s on one H100.", "r²SCAN single point of the defect in the dipole's cell, with a search for lower electronic states, in our DFT code (744 atoms): 391 s on one H100.", "r²SCAN single point of the host alone in the dipole's cell, with a search for lower electronic states, in our DFT code (744 atoms): 344 s on one H200.", "RPBE single point of the defect in the dipole's cell, with a search for lower electronic states, in our DFT code (744 atoms): 219 s on one H200.", "RPBE single point of the host alone in the dipole's cell, with a search for lower electronic states, in our DFT code (744 atoms): 210 s on one H200.", "PBEsol relaxation of the host alone in the perfect supercell, with a search for lower electronic states, in our DFT code (288 atoms): 783 s on 16 vCPUs (AMD EPYC).", "PBEsol relaxation of the defect in the perfect supercell, with a search for lower electronic states, in our DFT code (288 atoms): 1,573 s on 16 vCPUs (AMD EPYC).", "PBEsol single point of the host alone in the perfect supercell, on a finer mesh, in our DFT code (288 atoms): 35 s on one H200.", "PBEsol single point of the defect in the perfect supercell, on a finer mesh, in our DFT code (288 atoms): 37 s on one H200.", "r²SCAN single point of the defect in the perfect supercell, with a search for lower electronic states, in our DFT code (288 atoms): 2,119 s on 16 vCPUs (AMD EPYC).", "r²SCAN single point of the host alone in the perfect supercell, with a search for lower electronic states, in our DFT code (288 atoms): 1,391 s on 16 vCPUs (AMD EPYC).", "RPBE single point of the defect in the perfect supercell, with a search for lower electronic states, in our DFT code (288 atoms): 1,271 s on 16 vCPUs (AMD EPYC).", "RPBE single point of the host alone in the perfect supercell, with a search for lower electronic states, in our DFT code (288 atoms): 789 s on 16 vCPUs (AMD EPYC)."]}